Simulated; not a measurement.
{"formula": "Fr2YInBr6", "space_group": "Fm-3m", "property": "band gap", "method": {"name": "HSE06, without phonons or spin–orbit coupling, but for the values that name the coupling", "program": "dft", "known_error": "In our tests on 31 oxides and halides of Zn, Cd, Ga, In, Ge, Sn or Sb, HSE06's gap was nearly always narrower than the measured one, by 0.55 eV on average."}, "notes": ["The change that spin–orbit coupling makes to the gap is from HSE06 made self-consistent with it.", "The remaining notes are on the crystal's structure and ground state.", "Nearly all the compounds of Fr from which the hull is built are copies of like elements' compounds, so a missing competing phase is likelier than usual."], "values": {"band_gap_eV": 3.5, "gap_type": "direct", "valence_top_at": "L", "conduction_bottom_at": "L", "least_direct_gap_eV": 3.5, "band_gap_with_spin_orbit_eV": 3.47, "least_direct_gap_with_spin_orbit_eV": 3.47}, "structure": {"cell": {"a": 11.731}, "sites": [["Fr", "8c", 0.25, 0.25, 0.25], ["Y", "4a", 0, 0, 0], ["In", "4b", 0.5, 0.5, 0.5], ["Br", "24e", 0.2362, 0, 0]], "relaxed_in": "r²SCAN+rVV10", "starting_structure": "a guess, made by putting other elements into another crystal's structure, with its cell estimated from like compounds, by learned potentials and a fit to DFT's volumes"}, "ground_state": {"method": "r²SCAN+rVV10", "program": "dft", "energy_above_hull_meV_per_atom": 34, "band_gap_eV": 2.97, "band_gap_with_spin_orbit_eV": 2.94, "magnetic_order": "none"}, "run_times": {"this_property": ["HSE06 single point with band energies (10 atoms, 3×3×3 k-mesh, bands at 3 k-points): 20 s on 16 vCPUs (Intel Xeon).", "HSE06 single point (10 atoms, 2×2×2 k-mesh): 6 s on 16 vCPUs (Intel Xeon).", "HSE06+SOC single point (10 atoms, 2×2×2 k-mesh): 67 s on 32 vCPUs (Intel Xeon).", "Together these used 43 vCPU-minutes."]}}